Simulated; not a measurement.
{"material": "I4₁md NbAs(101) on P2₁/c NdPO₄(010)", "family": "metals on semiconductors and insulators", "design": {"substrate": "NdPO4", "film": "NbAs", "fit": 1}, "method": "One abrupt interface between two stoichiometric slabs in vacuum, at 0 K, with the film strained to the substrate. Indices are on the axes of each space group's standard setting. Each crystal was relaxed beforehand in r²SCAN+rVV10 in VASP. The learned potential PET-MAD ranked its faces and endings, and with D3 chose the arrangement, and but for magnetic metals and some other magnets set the film's thinning and inner displacements and each slab's far face, which DFT holds as they are. r²SCAN+rVV10 in our DFT code (PAW, 480 eV, dipole correction) relaxed up to 6 Å on each side of the interface, and the same atoms of each slab alone, for up to three pairs of endings. The values are those of the pair with the highest work of separation less the cost of its two cuts, which is the potential's less what the bare slabs gain in DFT. Band edges are those of the unstrained bulk crystals in HSE06, plus any spin–orbit shift from r²SCAN in VASP, lined up by the atoms' potentials in each slab's middle, and followed to the interface along any field there.", "check_against_measurements": {"summary": "The barriers were compared with published measurements on 249 pairs, whatever face was measured and with a pair's two barriers related by its measured gap, and were 0.45 eV off for electrons and 0.53 for holes (root mean square), with the largest misses on wide gaps. Their differences between two substrates under one metal beat predicting none, though for electrons only narrowly without the gaps of over 5 eV, but those between two metals on one substrate didn't: they were 0.44 eV off against 0.38, though 70% of those measured at 0.2 eV or more had the right sign. The works were compared with those of 62 pairs, mostly from liquid drops on ceramics or glass and then raised by 28% (the median by which the solid metals' calculated surface energies exceed their liquids' measured surface tensions), and were 0.76 J/m² too high on average, most of all on nitrides, SiC and diamond, and their differences were worse than predicting none (1.04 against 0.54 J/m²). The dipole is unchecked. Where two metals' barriers were calculated to differ by 0.65 eV or more, the measured difference was typically a third of that, so a ranking of metals is the calculation's, and may not hold in real contacts. The 25 electron barriers that were calculated at 0.6 eV or less, with 1.5 eV or more for holes, were 0.5 eV too low on average. About a fifth of the library was added after this comparison: most of its magnets, ordered alloys and semimetals, every crystal of over 24 atoms, and those with Pr, Nd or a noble gas. Eleven electron barriers with those metals, seven of them Cr's, were then 0.77 eV off, or 0.43 without Cr on BN, which was 2.2 eV too low. Three more were stopped unfinished.", "properties": {"electron barrier": {"bar": "missed, with an error in a change of substrate of 0.63 eV, against a bar of 0.40 and 1.31 for predicting no change", "least_change_taken_as_resolved": "0.65 eV"}, "hole barrier": {"bar": "missed, with an error in a change of substrate of 0.80 eV, against a bar of 0.40 and 1.71 for predicting no change", "least_change_taken_as_resolved": "0.8 eV"}}, "failed": {"a barrier's change between two metals on one substrate": "an error of 0.44 eV, against a bar of 0.40 and 0.38 for predicting no change", "work of separation": "an error in a change of 1.04 J/m², against a bar of 0.45 and 0.54 for predicting no change"}}, "known_limit": "Against measurements of liquid metals on crystals with a gap, this method's works of separation did worse than predicting no change. They are those of ideal, clean faces, and can be many times the measured ones, above all on diamond, SiC and nitrides.", "warnings": ["The 4f electrons of Nd are held in the core, as for a trivalent atom, by pslibrary's PAW files with an added f projector that was set by agreement with VASP.", "In real NdPO₄, 4f levels can lie inside this gap, which may then be narrower by half an eV or more, and neither code has them.", "Nothing tests how far the two crystals would react in time, or whether this interface could be grown. Other faces, endings or oxygen contents can give very different values."], "substrate": {"formula": "NdPO4", "space_group": "P2_1/c", "lattice_lengths_A": [6.391, 6.945, 8.117], "face": "(010)", "cells_in_the_ending": 1, "outer_planes_before_relaxing": "O, O at 0.7 Å, NdPO at 1.1 Å, O at 1.4 Å", "on_the_relaxed_bare_face": "each element's outermost atom lies at a depth of 0.0 Å for O, 1.0 Å for P and 1.1 Å for Nd", "hse06_gap_eV": 7.51, "r2scan_rvv10_gap_without_spin_orbit_coupling_eV": 6.37, "spin_orbit_coupling_included": true, "bare_ionisation_energy_eV": 8.34, "bare_electron_affinity_eV": 0.82}, "film": {"formula": "NbAs", "space_group": "I4_1md", "lattice_lengths_A": [3.454, 3.454, 11.718], "face": "(101)", "cells_in_the_ending": 1, "outer_planes_before_relaxing": "As, Nb at 0.6 Å, Nb at 1.4 Å, As at 2.5 Å", "on_the_relaxed_bare_face": "each element's outermost atom lies at a depth of 0.0 Å for As and 0.6 Å for Nb", "note": "The lattice lengths are the unstrained crystal's, and the bare levels the strained film's.", "bare_work_function_eV": 4.51}, "fit": "2 cells of NbAs(101) on 1 of NdPO₄(010), with [11-1] along [100], in 41.8 Å² and 104 atoms; the film is strained by +2.2% and −3.1% in the plane and +0.9% along its normal", "values": {"electron_barrier_eV": 3.21, "hole_barrier_eV": 4.31, "work_of_separation_J_per_m2": 0.84, "shortest_distance_across_A": 2.14, "interface_dipole_eV": 0.48}, "standard_errors": {}, "definitions": {"electron_barrier_eV": "The substrate's conduction edge less the Fermi level.", "hole_barrier_eV": "The Fermi level less the substrate's valence edge.", "work_of_separation_J_per_m2": "The energy to part the interface into two relaxed slabs, with the film still strained.", "shortest_distance_across_A": "The shortest distance between an atom of the substrate and one of the film.", "interface_dipole_eV": "How far joining raises the film's levels against the substrate's, from where a common vacuum level puts them."}, "search": ["the learned potential PET-MAD, with D3's dispersion, relaxed 32 placings of 2 pairs of endings, and has a work of separation of 0.84 J/m² for this one", "NdPO₄ ends, before relaxing and in one cell of its face, in O, O at 0.7 Å, NdPO at 1.1 Å, O at 1.4 Å", "NbAs ends, before relaxing and in one cell of its face, in As, Nb at 0.6 Å, Nb at 1.4 Å, As at 2.5 Å", "the potential has no spin, and was given La in place of Nd"], "other_endings": ["in the same DFT with NbAs ending in As, As at 0.8 Å, Nb at 1.4 Å, Nb at 2.2 Å, which ranks 0.58 J/m² behind: electron barrier 4.39 eV, hole barrier 3.12 eV, dipole +0.19 eV and work of separation 0.44 J/m², with a bare work function of 5.41 eV for NbAs and Nb–O nearest across (its joined cell's furthest atom, of O, moved 0.52 Å)"], "bonding": "shortest distance across 2.14 Å (Nb–O, the film's atom first); contacts within 1.17 times their covalent radii and 0.7 Å of both atoms' shortest: Nb–O 2.4 per nm² at 2.14 Å, As–Nd 4.8 per nm² at 3.13–3.54 Å", "structure": {"cell_A": [[6.391, 0.0, 0.0], [-1.578, 6.536, 0.0], [0.0, 0.0, 50.4]], "symbols": "O O Nd P O O O O P Nd O O O O Nd P O O O O P Nd O O O O Nd P O O O O P Nd O O O O Nd P O O O O P Nd O O O O Nd P O O O O P Nd O O O O Nd P O O O O P Nd O O As Nb Nb As As Nb Nb As As Nb Nb As As Nb Nb As As Nb Nb As As Nb Nb As As Nb Nb As As Nb Nb As", "substrate_atoms": 72, "positions_from_the_learned_potential_A": [[1.97, 1.79, 7.54], [4.05, 3.2, 8.2], [-0.12, 1.97, 8.69], [3.1, 2.03, 8.53], [4.83, 6.06, 8.93], [4.03, 0.8, 8.73], [0.3, 4.29, 9.07], [2.39, 2.46, 9.87], [-0.57, 5.31, 9.83], [2.65, 5.06, 9.84], [0.47, 6.25, 10.43], [4.94, 4.64, 10.91], [-0.08, 1.73, 11.1], [4.47, 0.11, 11.73], [2.18, 1.44, 12.13], [5.35, 1.27, 12.2], [2.2, 4.06, 12.21], [4.4, 2.39, 12.6], [0.46, 5.74, 13.12], [-0.18, 0.77, 13.39], [1.37, 4.55, 13.42], [4.61, 4.7, 13.45], [0.39, 3.44, 13.82], [2.38, 4.91, 14.52], [2.43, 1.62, 14.59], [4.42, 3.1, 15.29], [0.2, 1.84, 15.65], [3.44, 1.98, 15.68], [4.99, 5.77, 15.71], [4.36, 0.81, 16.03], [0.37, 4.08, 16.54], [2.59, 2.5, 16.87], [-0.54, 5.25, 16.89], [2.6, 5.11, 16.93], [0.43, 6.37, 17.29], [4.84, 4.89, 17.99], [-0.02, 1.64, 18.06], [4.38, 0.17, 18.76], [2.21, 1.43, 19.12], [5.36, 1.29, 19.15], [2.23, 4.04, 19.18], [4.44, 2.45, 19.51], [0.45, 5.72, 20.01], [-0.18, 0.77, 20.34], [1.37, 4.55, 20.36], [4.61, 4.7, 20.4], [0.39, 3.44, 20.76], [2.38, 4.91, 21.46], [2.43, 1.62, 21.53], [4.42, 3.1, 22.23], [0.2, 1.84, 22.59], [3.44, 1.98, 22.63], [4.99, 5.77, 22.65], [4.35, 0.8, 22.93], [0.42, 4.15, 23.46], [2.62, 2.48, 23.85], [-0.54, 5.26, 23.85], [2.65, 5.11, 23.9], [0.34, 6.42, 24.32], [4.89, 4.81, 24.96], [-0.16, 1.88, 25.08], [4.29, 0.29, 25.6], [2.13, 1.46, 26.18], [5.35, 1.24, 26.17], [2.53, 4.16, 26.28], [4.47, 2.27, 26.93], [0.78, 5.71, 27.38], [-0.06, 0.48, 27.07], [1.62, 4.44, 27.5], [4.87, 4.6, 27.47], [0.67, 3.25, 27.59], [2.61, 4.5, 28.69], [0.21, 0.33, 42.86], [3.03, 6.09, 41.56], [-0.43, 5.25, 40.86], [1.88, 4.08, 40.33], [5.8, 0.0, 39.4], [1.92, 5.83, 38.33], [5.05, 5.0, 37.49], [0.91, 3.84, 36.93], [3.25, 6.27, 36.09], [0.96, 5.59, 35.0], [4.1, 4.75, 34.17], [0.74, 0.32, 33.61], [2.28, 5.99, 32.79], [-0.02, 5.33, 31.65], [3.05, 4.54, 30.78], [6.18, 0.06, 30.25], [-0.58, 3.59, 42.86], [3.82, 2.82, 41.56], [0.36, 1.99, 40.86], [2.67, 0.81, 40.33], [5.02, 3.27, 39.4], [2.71, 2.56, 38.33], [5.83, 1.73, 37.49], [1.7, 0.57, 36.93], [4.04, 3.0, 36.09], [1.75, 2.32, 34.99], [4.87, 1.48, 34.13], [-0.05, 3.58, 33.6], [3.06, 2.79, 32.75], [0.77, 2.04, 31.67], [3.94, 1.2, 30.97], [5.33, 3.32, 30.31]], "relaxed_positions_A": [[1.97, 1.79, 7.54], [4.05, 3.2, 8.2], [-0.12, 1.97, 8.69], [3.1, 2.03, 8.53], [4.83, 6.06, 8.93], [4.03, 0.8, 8.73], [0.3, 4.29, 9.07], [2.39, 2.46, 9.87], [-0.57, 5.31, 9.83], [2.65, 5.06, 9.84], [0.47, 6.25, 10.43], [4.94, 4.64, 10.91], [-0.08, 1.73, 11.1], [4.47, 0.11, 11.73], [2.18, 1.44, 12.13], [5.35, 1.27, 12.2], [2.2, 4.06, 12.21], [4.4, 2.39, 12.6], [0.46, 5.74, 13.12], [-0.18, 0.77, 13.39], [1.37, 4.55, 13.42], [4.61, 4.7, 13.45], [0.39, 3.44, 13.82], [2.38, 4.91, 14.52], [2.43, 1.62, 14.59], [4.42, 3.1, 15.29], [0.2, 1.84, 15.65], [3.44, 1.98, 15.68], [4.99, 5.77, 15.71], [4.36, 0.81, 16.03], [0.37, 4.08, 16.54], [2.59, 2.5, 16.87], [-0.54, 5.25, 16.89], [2.6, 5.11, 16.93], [0.43, 6.37, 17.29], [4.84, 4.89, 17.99], [-0.02, 1.64, 18.06], [4.38, 0.17, 18.76], [2.21, 1.43, 19.12], [5.36, 1.29, 19.15], [2.23, 4.04, 19.18], [4.44, 2.45, 19.51], [0.45, 5.72, 20.01], [-0.18, 0.77, 20.34], [1.37, 4.55, 20.36], [4.61, 4.7, 20.4], [0.39, 3.44, 20.76], [2.38, 4.91, 21.46], [2.43, 1.62, 21.53], [4.42, 3.1, 22.23], [0.2, 1.84, 22.59], [3.44, 1.98, 22.63], [4.99, 5.77, 22.65], [4.37, 0.8, 22.91], [0.44, 4.12, 23.43], [2.6, 2.46, 23.84], [-0.53, 5.23, 23.82], [2.65, 5.12, 23.86], [0.37, 6.38, 24.3], [4.88, 4.77, 24.9], [-0.14, 1.83, 25.0], [4.28, 0.28, 25.52], [2.13, 1.42, 26.09], [5.35, 1.21, 26.09], [2.55, 4.14, 26.13], [4.49, 2.24, 26.85], [0.74, 5.68, 27.21], [-0.04, 0.43, 26.97], [1.64, 4.43, 27.34], [4.9, 4.54, 27.32], [0.71, 3.22, 27.46], [2.66, 4.57, 28.51], [0.23, 0.39, 42.71], [3.05, 6.15, 41.4], [-0.41, 5.32, 40.71], [1.9, 4.14, 40.18], [5.82, 0.06, 39.25], [1.94, 5.9, 38.18], [5.07, 5.06, 37.34], [0.93, 3.9, 36.78], [3.27, 6.33, 35.94], [0.99, 5.65, 34.83], [4.11, 4.81, 34.01], [0.77, 0.39, 33.47], [2.32, 6.06, 32.59], [0.02, 5.42, 31.51], [3.09, 4.58, 30.61], [6.22, 0.13, 30.14], [-0.56, 3.66, 42.71], [3.84, 2.89, 41.4], [0.38, 2.05, 40.71], [2.69, 0.87, 40.18], [5.03, 3.33, 39.25], [2.73, 2.63, 38.18], [5.85, 1.79, 37.34], [1.72, 0.63, 36.78], [4.06, 3.06, 35.94], [1.78, 2.39, 34.83], [4.89, 1.54, 33.98], [-0.02, 3.66, 33.45], [3.09, 2.86, 32.59], [0.81, 2.1, 31.52], [3.99, 1.32, 30.8], [5.39, 3.42, 30.21]], "largest_force_eV_per_A": 0.054}, "run_times": ["structure search with the learned potential PET-MAD and D3 (104 atoms): 322 s on 16 vCPUs (AMD EPYC).", "r²SCAN+rVV10 potentials and edges of a bulk crystal in our DFT code (24 atoms): 10 s on 16 vCPUs (AMD EPYC).", "HSE06 band edges of a bulk crystal in our DFT code (24 atoms): 28 s on 60 vCPUs (AMD EPYC).", "r²SCAN+rVV10 relaxation of a slab in our DFT code, 5 runs (32 to 104 atoms): 41 to 639 s each on 16 vCPUs (AMD EPYC, Intel Xeon).", "r²SCAN+rVV10 single point of a slab in our DFT code, 5 runs (32 to 104 atoms): 31 to 301 s each on 16 vCPUs (AMD EPYC)."]}